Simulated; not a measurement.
{"formula": "VPt2Al4", "space_group": "R-3m", "property": "magnetic ground state among collinear orders", "method": {"name": "r²SCAN", "program": "dft", "known_error": "On metals of V to Ni other than oxides and halides in our tests, it told rightly whether a magnet has a net moment or is an antiferromagnet in 82 of 96, made strong magnets' net moments 14% too large on average, and gave moments to 13 of 22 that have no magnetic order. Its competing phases and elements may have used one too. Put on one zero, their energies agreed within 0.13 meV per atom in nine of ten, but about one magnetic run in fifty ended in another state."}, "notes": ["The moments are spins alone, and a site's is that within a sphere whose radius is about 0.4 of its atom's shortest bond.", "The values with spin–orbit coupling rest on a further run, with no atom moved and the spins started along c. All the others leave it out.", "The polarisation is averaged over about 0.1 eV.", "Moments that are too large can reverse the polarisation's sign, as they do in iron.", "In our tests r²SCAN made most magnetic metals' net moments too large, a few by over half. A weak moment can be several times too large, and even a large one may not be real."], "caution": "Some of these results are doubtful; see the notes after them.", "structure": {"cell": {"a": 4.27, "c": 20.547}, "sites": [["V", "3a", 0, 0, 0], ["Pt", "6c", 0, 0, 0.253], ["Al", "6c", 0, 0, 0.1301], ["Al", "6c", 0, 0, 0.3848]], "relaxed_in": "r²SCAN", "starting_structure": "a guess, made by putting other elements into another crystal's structure, and relaxing or resizing it with learned potentials"}, "values": {"magnetic_order": "ferromagnetic", "kind_of_order_is_decided_in_this_method": true, "net_moment_μB_per_formula_unit": 2.51, "magnetisation_T": 0.27, "site_moments_μB": {"V": 2.15, "Pt": 0.06}, "spin_polarisation_at_fermi_level_percent": 33, "with_spin_orbit": {"sizes_of_spin_moments_μB": {"V": 2.19}, "net_spin_moment_μB_per_formula_unit": 2.64}, "without_it_on_the_same_k_points": {"sizes_of_spin_moments_μB": {"V": 2.21}, "net_spin_moment_μB_per_formula_unit": 2.7}, "list_of_orders": [{"order": "parallel spins", "energy_meV_per_magnetic_atom": 0}, {"order": "spins opposed in none of the V–V pairs at 4.27 Å, half at 7.28 Å and none at 7.40 Å", "energy_meV_per_magnetic_atom": 5.6}, {"order": "spins opposed in none of the V–V pairs at 4.27 Å, all at 7.28 Å and none at 7.40 Å", "energy_meV_per_magnetic_atom": 36}, {"order": "spins opposed in 2/3 of the V–V pairs at 4.27 Å, 2/3 at 7.28 Å and 2/3 at 7.40 Å", "energy_meV_per_magnetic_atom": 60}]}, "ground_state": {"method": "r²SCAN", "program": "dft", "energy_above_hull_meV_per_atom": 0}, "notes_on_the_results": {"notes": ["By their coarse meshes of k-points, the list's energies can be several meV off.", "This is the lowest state found from seven collinear starts. The list's distances and energies, per V, are from rougher runs with fewer k-points, on the structure relaxed from parallel spins. With the full k-points, and relaxed only where that promised a gain, the best other state of short period (spins opposed in none of the pairs at 4.27 Å, all at 7.28 Å and none at 7.40 Å) lies 21 meV per V higher. An order that turns over less often, as with two layers up and two down, or unevenly, as with one spin in four, lies closer to parallel spins, at +11.7 meV per V with the full k-points, but isn't counted as the best other state. The list leaves out further states, from +63 up."]}}